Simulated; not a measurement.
{"reaction": "MoCl5 + HOSiH2OSiH2OH → Mo(OSiH2OSiH2OH)Cl4 + HCl", "site": "HOSiH2OSiH2OH stands for a pair of neighbouring silanols. The surface is silica.", "what": "Exchange. It was sought as a relay, in which the first OH binds to the molecule's centre and gives its H to the second OH, which gives its own to the ligand.", "about": "In area-selective deposition, unwanted growth often starts at a few sites or flaws of the surface that should stay bare. This is one first reaction at such a site, of a precursor, a fragment of one, an inhibitor, a co-reactant or a by-product. The second reactant is a small molecule that stands for one site of a surface, and its other groups only cap the bonds that would go on into the solid. It's free in the gas, so it lacks the solid's stiffness, crowding and neighbouring sites, and a cap that bends round and binds can set a value or a trend. Each molecule is taken as a monomer, though some dimerise, as many of Al's do. The entropies and rates are those of two free molecules, so they don't give a chance of sticking to a surface. The reaction was listed by rule, so the same pair may react faster in another way, and its molecules may never have been made. A complex may be held by a cap, and needn't be the lowest. Formulas show which atoms were joined at the start, and no multiple bonds.", "method": {"program": "PySCF 2.15.1, in Gaussian basis sets with density fitting. Elements beyond Kr have scalar-relativistic core potentials, and lighter ones no relativity.", "search": "The learned potential OrbMol-v2 searched each molecule's shapes, conformers and spins. It sought the path from random guesses with the bonds half made, and by drawing the free molecules together, and followed each saddle down on both sides. Isomers of one complex are taken to interconvert freely.", "structures": "The lowest few forms of each molecule and the lowest path's saddles were relaxed in ωB97X-D3(BJ), in def2-TZVP with def2-SVP on C and H. So were that path's intermediates, and the reactants' complex and the deepest one where the potential binds them by over 34 kJ/mol, in one whole spin. That functional also gave the harmonic vibrations (by finite differences), the dipoles, the Mayer bond orders and the Hirshfeld charges, whose free atoms are spherical, spin-restricted Hartree–Fock ones.", "energies": "Single points on those structures in def2-TZVPD, with no counterpoise correction. ωB97M-V is the main method, and each molecule has the spin that is lowest in it. Open shells are unrestricted, and so is a singlet saddle, pair's complex or molecule with a partly filled d shell, where ωB97X-D3(BJ) finds that lower. Those states were tested for stability only in that functional, from which the others start. The d⁰ molecules of Cr, Ru and Os were tested too, unless a doubt says otherwise, but are taken as open shells only where all four functionals prefer that by 8 kJ/mol or more, since exact exchange favours it. Other singlet molecules are restricted and untested. r²SCAN has no exact exchange, and usually puts barriers too low. Spin–orbit coupling is left out, but for the levels of free O, OH and halogen atoms, which are from separate first-order PBE0 runs in our DFT code.", "thermal_terms": "Ideal gases at 1 bar, of rigid rotors with unscaled harmonic vibrations, each in one conformer. The entropy of modes under about 100 cm⁻¹ is damped by Grimme's formula. All the methods share these terms.", "rates": "Transition-state theory from the free reactants over each saddle, with Eckart's tunnelling. That is in series with their meeting, as hard spheres 5 Å across, and with the products' parting, by detailed balance with such a meeting (or for a single product, with its falling apart at kT/h). They're forward rates, in the limit of high pressure, with any complex in a steady state. An error of 10 kJ/mol changes one eightfold at 300 °C. The shared entropies' error can be tenfold too, and isn't in the spread."}, "known_errors": ["Against measurements on small molecules, ωB97M-V missed three of our five marks. Its reaction enthalpies are off by 7 kJ/mol on average (8%) in 27 cases with no transition metal, which passed, and by 20 (24%) in 14 with one, which missed. Its 16 rates of abstraction are off threefold on average, which passed. Its 12 other rates are off twentyfold, and their changes between like cases by 106%, which missed. The worst are its only two of transition metals: Ti(NMe2)4 with NH3 is ten million times too slow, for no known reason, and Fe(CO)4 with H2, which changes spin, 20,000 times too fast. Its 20 activation energies are off by 7 kJ/mol (42%), which missed. In that order CCSD(T), which lacks that Ti case, is off by 6%, 16%, elevenfold, eightfold and 21%. Four more cases have no calculated rate. Nearly all the rates are of silanes and germanes, and none is of Mo, W, Ru, Rh or Ir, nor of an exchange between centres, a silylation, an addition to an oxo or a transfer of O.", "In 47 random cases with a rate, most of them small, a separate search from other random starts gave one over ten times higher in 1 (2%), by 300,000 times, and over ten times lower in 2.", "DFT refines only the potential's lowest saddle for a stage, unless that fails. ", "No site's model was checked against a measurement on a surface. So a small difference between two sites may be chance."], "molecules": {"MoCl5": {"spin": "doublet", "reacting_bonds": ["Mo–Cl 2.28 Å, order 1.13"], "charges_e": ["Mo +0.65"], "dipole_D": 1.23, "symmetry_number": 2}, "HOSiH2OSiH2OH": {"spin": "singlet", "reacting_bonds": ["H–O 0.97 Å, order 0.93", "H–O 0.96 Å, order 0.94"], "dipole_D": 2.44, "symmetry_number": 1}, "Mo(OSiH2OSiH2OH)Cl4": {"spin": "doublet", "reacting_bonds": ["Mo–O 1.81 Å, order 1.10", "H–O 0.97 Å, order 0.91"], "charges_e": ["Mo +0.73"], "dipole_D": 4.61, "symmetry_number": 1}, "HCl": {"spin": "singlet", "reacting_bonds": ["H–Cl 1.28 Å, order 0.99"], "dipole_D": 1.26, "symmetry_number": 1}}, "reaction_enthalpy_at_298_K_kJ_mol": {"ωB97M-V": -74.0, "PW6B95-D3(BJ)": -67.4, "PBE0-D3(BJ)": -59.3, "r²SCAN-D4": -61.4, "range": "14.7 kJ/mol, 22% of their mean size", "signs": "agree"}, "of_which_zero_point_kJ_mol": -6.3, "reaction_entropy_at_298_K_J_mol_K": -66.2, "ωB97M-V_reaction_free_energy_at_1_bar_kJ_mol": {"100 °C": -49.7, "200 °C": -43.8, "300 °C": -38.1, "400 °C": -32.6}, "paths": [{"whole_spin": "doublet", "tries": 240, "path": "The lowest found. A lower one may exist.", "stages": [{"saddle_between": "the reactants' complex and the products' complex, by descents in DFT", "imaginary_mode_cm-1": "118i", "enthalpy_over_the_free_reactants_at_298_K_kJ_mol": {"ωB97M-V": -21.3, "PW6B95-D3(BJ)": -18.3, "PBE0-D3(BJ)": -22.2, "r²SCAN-D4": -22.3, "range": "4.0 kJ/mol, 19% of their mean size", "signs": "agree"}, "of_which_zero_point_kJ_mol": 3.6, "entropy_at_298_K_J_mol_K": -227.0, "parting": ["Mo–Cl 2.46 Å, order 0.75", "H–O 1.62 Å, order 0.11", "H–O 1.03 Å, order 0.74"], "forming": ["Mo–O 1.94 Å, order 0.70", "H–Cl 1.87 Å, order 0.27", "H–O 1.02 Å, order 0.82"], "charge_on_the_first_reactants_atoms_e": -0.23, "spin_on_them": 1.0, "structure_Å": "Mo 0.00 0.00 0.00; Cl 0.45 0.67 -2.12; Cl 2.42 0.07 0.45; Cl -0.32 -0.43 2.33; Cl -2.23 -0.03 -0.41; Cl 0.25 -2.19 -0.30; O 1.99 2.35 1.99; H 2.39 1.44 1.71; Si 1.14 2.50 3.52; H 1.36 1.25 4.25; H 1.75 3.68 4.17; O -0.36 2.83 3.04; Si -1.22 2.51 1.65; H -1.59 3.82 1.07; H -2.37 1.66 1.95; O -0.10 1.84 0.61; H 1.28 2.39 1.26"}], "lowest_complexes_found": [{"what": "the reactants' complex", "enthalpy_over_the_free_reactants_at_298_K_kJ_mol": {"ωB97M-V": -70.3, "PW6B95-D3(BJ)": -69.2, "PBE0-D3(BJ)": -67.7, "r²SCAN-D4": -66.7, "range": "3.6 kJ/mol, 5% of their mean size", "signs": "agree"}, "entropy_at_298_K_J_mol_K": -187.8, "parting": ["Mo–Cl 2.29 Å, order 1.07", "H–O 0.98 Å, order 0.86", "H–O 0.96 Å, order 0.94"], "forming": ["Mo–O 2.21 Å, order 0.33", "H–Cl 3.40 Å, order 0.00", "H–O 1.79 Å, order 0.07"], "charge_on_the_first_reactants_atoms_e": -0.14, "spin_on_them": 1.0}]}], "rates": {"°C": [100, 200, 300, 400], "log10_rate_constant_cm3_per_molecule_and_s": {"ωB97M-V": [-15.3, -15.7, -15.9, -16.1], "PW6B95-D3(BJ)": [-15.7, -16.0, -16.2, -16.3], "PBE0-D3(BJ)": [-15.1, -15.6, -15.8, -16.0], "r²SCAN-D4": [-15.1, -15.6, -15.8, -16.0], "range": [0.6, 0.4, 0.4, 0.3]}, "ωB97M-V_log10_chance_per_collision": [-5.7, -6.1, -6.4, -6.6], "ωB97M-V_limited_at_300_°C_by": "a saddle", "ωB97M-V_tunnelling_factor_at_the_highest_saddle": [1.0, 1.0, 1.0, 1.0]}, "doubts": ["Only paths on which the neighbouring OH passes the proton on were sought here, and the direct one may be lower.", "Some of these results are doubtful; see the notes after them."], "notes_on_the_results": {"doubts": ["In the product the new group has bent back and binds the metal again (Mo–O 2.30 Å, order 0.27), which lowers its enthalpy and entropy. A surface may not allow that, unless it's by a neighbouring group of the site itself.", "Its highest saddle lies below the free reactants in electronic energy, where transition-state theory overstates the rate. No barrier was sought on the way into the complex before it."]}, "run_times": ["search over shapes, conformers and spins, with the learned potential OrbMol-v2, 4 runs (2 to 15 atoms): 10 to 89 s each on 4 vCPUs (AMD EPYC, Intel Xeon).", "ωB97X-D3(BJ) relaxations and vibrations, and single points in four functionals, in PySCF, 2 runs (6 to 15 atoms): 1,621 to 6,705 s each on 16 vCPUs (AMD EPYC).", "ωB97X-D3(BJ) relaxations and vibrations, and single points in four functionals, in PySCF (11 atoms): 267 s on 8 vCPUs (AMD EPYC).", "ωB97X-D3(BJ) relaxations and vibrations, and single points in four functionals, in PySCF (2 atoms): 8 s on 4 vCPUs (AMD EPYC).", "search for a reaction's path, with the learned potential OrbMol-v2, 2 runs (17 atoms): 383 to 561 s each on 16 vCPUs (Intel Xeon).", "ωB97X-D3(BJ) saddle search and vibrations, and single points in four functionals, in PySCF (17 atoms): 15,722 s on 16 vCPUs (AMD EPYC).", "ωB97X-D3(BJ) relaxation of a complex, its vibrations, and single points in four functionals, in PySCF (17 atoms): 7,706 s on 16 vCPUs (Intel Xeon)."]}